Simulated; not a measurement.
{"formula": "Cu6In", "space_group": "R-3", "property": "plasma frequency and Fermi velocity", "method": {"name": "r²SCAN", "program": "The DFT code and BoltzTraP2 26.3.1", "known_error": "In our tests on 28 metals, its plasma frequencies missed the measured ones by 13% in the median and were mostly too high, most of all in the magnets Fe and FeSn, at 1.7 and 2.6 times the measured."}, "notes": ["BoltzTraP2 interpolated the bands from 382 irreducible k-points. The sums over the Fermi surface are at 300 K, without spin–orbit coupling. The plasma frequency is Drude's, unscreened. All electrons are taken to have one mean free path λ, which isn't calculated. Correlations that make electrons heavier are left out."], "values": {"plasma_frequency_eV": 7.79, "rms_fermi_velocity_1e5_m_per_s": 9.83, "resistivity_times_mean_free_path_1e-16_ohm_m2": 8.5, "lowest_plasma_frequency_eV": 7.18, "highest_plasma_frequency_eV": 8.08, "resistivity_times_mean_free_path_along_best_axis_1e-16_ohm_m2": 8.29, "resistivity_times_mean_free_path_along_worst_axis_1e-16_ohm_m2": 8.97}, "structure": {"cell": {"a": 10.916, "c": 2.637}, "sites": [["Cu", "18f", 0.0562, 0.2512, 0.5959], ["In", "3a", 0, 0, 0]], "relaxed_in": "r²SCAN", "starting_structure": "a guess, made by putting other elements into a known structure and scaling its cell"}, "ground_state": {"method": "r²SCAN", "program": "dft", "energy_above_hull_meV_per_atom": 107, "magnetic_order": "none"}, "notes_on_the_results": {"notes": ["The plasma frequency is 8.08 eV in the ab plane and 7.18 along c, with a root mean square of 7.79. On their own k-mesh, these sums have 0.31 states per eV and atom at the Fermi level.", "The resistivity times λ is 8.29 × 10⁻¹⁶ Ω m² in the ab plane and 8.97 along c, with a harmonic mean of 8.50."]}, "run_times": {"this_property": ["r²SCAN single point with band energies (7 atoms, 540 k-points, bands at 181 k-points): 20 s on 4 vCPUs (AMD EPYC).", "r²SCAN single point with band energies, 2 runs (7 atoms, 540 k-points): 7 s (bands at 382 k-points) and 11 s (bands at 320 k-points) on 16 vCPUs (AMD EPYC).", "BoltzTraP2, band interpolation and Boltzmann transport, 2 runs (7 atoms, 5 bands): 9 s (181 irreducible k-points) and 11 s (382 irreducible k-points) on 4 vCPUs (AMD EPYC).", "Together these used 7.5 vCPU-minutes."]}}